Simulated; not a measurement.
{"series": "The (110) films of TaC (rock salt)", "what_changes": "the thickness", "about": "These values are gathered from the members' own records, and the series may have further members that aren't given here. A pair of members is compared in the methods that have both. The methods disagree on it if two put it in opposite orders, each by more than any stated margin, and it's otherwise too close to tell if one is within that margin. Signs are counted likewise. A percentage is null where the mean size is within the margin. Agreement between methods doesn't show that they're right.", "quantities": [{"quantity": "the ballistic conductance per area along [1-10], in 1/(fΩ m²)", "methods_and_checks": [{"for": ["0.47 nm, of Ta3C3"], "about": "Plane-wave DFT in VASP, for perfect, free-standing cuts through the crystal, relaxed in r²SCAN in their shortest repeat, and scaled to each other method's lattice. Sizes are nominal. The ballistic conductance counts the open channels at 300 K, and isn't a resistivity. It hasn't been checked against measurements."}, {"for": ["0.63 nm, of Ta4C4", "1.11 nm, of Ta7C7", "1.74 nm, of Ta11C11"], "about": "Plane-wave DFT in VASP, for perfect, free-standing cuts through the crystal, relaxed in r²SCAN in their shortest repeat, and scaled to each other method's lattice. PBEsol+SOC has spin–orbit coupling. Sizes are nominal. The ballistic conductance counts the open channels at 300 K, and isn't a resistivity. It hasn't been checked against measurements."}], "members": [{"member": "0.47 nm, of Ta3C3", "note": "It has moments in r²SCAN, unlike the bulk in these runs. r²SCAN tends to overestimate a metal's moments, so they may be too large or spurious.", "r²SCAN": 0.906, "PBEsol": 1.02, "RPBE": 0.932}, {"member": "0.63 nm, of Ta4C4", "r²SCAN": 0.746, "PBEsol": 0.766, "RPBE": 0.744, "PBEsol+SOC": 0.742}, {"member": "1.11 nm, of Ta7C7", "r²SCAN": 0.625, "PBEsol": 0.633, "RPBE": 0.628, "PBEsol+SOC": 0.551}, {"member": "1.74 nm, of Ta11C11", "r²SCAN": 0.679, "PBEsol": 0.688, "RPBE": 0.677, "PBEsol+SOC": 0.626}], "agreement": {"margin": 0.03, "all methods": {"on_each_member's_sign": {"agree": 4, "disagree": 0}, "on_each_pair's_order": {"agree": 6, "disagree": 0}}, "PBEsol against r²SCAN": {"on_each_member's_sign": {"agree": 4, "disagree": 0}, "on_each_pair's_order": {"agree": 6, "disagree": 0}, "mean_difference": 0.0377, "mean_absolute_difference_as_percent_of_the_mean_size": 5.1, "mean_absolute_difference_in_changes_between_members_as_percent_of_their_mean_size": 36.2}, "RPBE against r²SCAN": {"on_each_member's_sign": {"agree": 4, "disagree": 0}, "on_each_pair's_order": {"agree": 6, "disagree": 0}, "mean_difference": 0.00625, "mean_absolute_difference_as_percent_of_the_mean_size": 1.1, "mean_absolute_difference_in_changes_between_members_as_percent_of_their_mean_size": 9.8}, "PBEsol+SOC against r²SCAN": {"on_each_member's_sign": {"agree": 3, "disagree": 0}, "on_each_pair's_order": {"agree": 3, "disagree": 0}, "mean_difference": -0.0437, "mean_absolute_difference_as_percent_of_the_mean_size": 6.4, "mean_absolute_difference_in_changes_between_members_as_percent_of_their_mean_size": 57.9}}}, {"quantity": "the ballistic conductance per area along [001], in 1/(fΩ m²)", "methods_and_checks": [{"for": ["0.47 nm, of Ta3C3"], "about": "Plane-wave DFT in VASP, for perfect, free-standing cuts through the crystal, relaxed in r²SCAN in their shortest repeat, and scaled to each other method's lattice. Sizes are nominal. The ballistic conductance counts the open channels at 300 K, and isn't a resistivity. It hasn't been checked against measurements."}, {"for": ["0.63 nm, of Ta4C4", "1.11 nm, of Ta7C7", "1.74 nm, of Ta11C11"], "about": "Plane-wave DFT in VASP, for perfect, free-standing cuts through the crystal, relaxed in r²SCAN in their shortest repeat, and scaled to each other method's lattice. PBEsol+SOC has spin–orbit coupling. Sizes are nominal. The ballistic conductance counts the open channels at 300 K, and isn't a resistivity. It hasn't been checked against measurements."}], "members": [{"member": "0.47 nm, of Ta3C3", "note": "It has moments in r²SCAN, unlike the bulk in these runs. r²SCAN tends to overestimate a metal's moments, so they may be too large or spurious.", "r²SCAN": 0.589, "PBEsol": 0.639, "RPBE": 0.598}, {"member": "0.63 nm, of Ta4C4", "r²SCAN": 0.647, "PBEsol": 0.673, "RPBE": 0.648, "PBEsol+SOC": 0.672}, {"member": "1.11 nm, of Ta7C7", "r²SCAN": 0.731, "PBEsol": 0.736, "RPBE": 0.713, "PBEsol+SOC": 0.719}, {"member": "1.74 nm, of Ta11C11", "r²SCAN": 0.788, "PBEsol": 0.789, "RPBE": 0.778, "PBEsol+SOC": 0.788}], "agreement": {"margin": 0.03, "all methods": {"on_each_member's_sign": {"agree": 4, "disagree": 0}, "on_each_pair's_order": {"agree": 6, "disagree": 0}}, "PBEsol against r²SCAN": {"on_each_member's_sign": {"agree": 4, "disagree": 0}, "on_each_pair's_order": {"agree": 6, "disagree": 0}, "mean_difference": 0.0205, "mean_absolute_difference_as_percent_of_the_mean_size": 3.0, "mean_absolute_difference_in_changes_between_members_as_percent_of_their_mean_size": 24.7}, "RPBE against r²SCAN": {"on_each_member's_sign": {"agree": 4, "disagree": 0}, "on_each_pair's_order": {"agree": 6, "disagree": 0}, "mean_difference": -0.0045, "mean_absolute_difference_as_percent_of_the_mean_size": 1.4, "mean_absolute_difference_in_changes_between_members_as_percent_of_their_mean_size": 13.5}, "PBEsol+SOC against r²SCAN": {"on_each_member's_sign": {"agree": 3, "disagree": 0}, "on_each_pair's_order": {"agree": 3, "disagree": 0}, "mean_difference": 0.00433, "mean_absolute_difference_as_percent_of_the_mean_size": 1.7, "mean_absolute_difference_in_changes_between_members_as_percent_of_their_mean_size": 26.2}}}, {"quantity": "the excess energy over the bulk and any surplus element, for the nominal surface, as a mean of both faces, in J/m²", "methods_and_checks": [{"for": ["0.47 nm, of Ta3C3"], "about": "Plane-wave DFT in VASP, for perfect, free-standing cuts through the crystal, relaxed in r²SCAN in their shortest repeat, and scaled to each other method's lattice. Sizes are nominal. The ballistic conductance counts the open channels at 300 K, and isn't a resistivity. It hasn't been checked against measurements."}, {"for": ["0.63 nm, of Ta4C4", "1.11 nm, of Ta7C7", "1.74 nm, of Ta11C11"], "about": "Plane-wave DFT in VASP, for perfect, free-standing cuts through the crystal, relaxed in r²SCAN in their shortest repeat, and scaled to each other method's lattice. PBEsol+SOC has spin–orbit coupling. Sizes are nominal. The ballistic conductance counts the open channels at 300 K, and isn't a resistivity. It hasn't been checked against measurements."}], "members": [{"member": "0.47 nm, of Ta3C3", "note": "It has moments in r²SCAN, unlike the bulk in these runs. r²SCAN tends to overestimate a metal's moments, so they may be too large or spurious.", "r²SCAN": 3.56, "PBEsol": 3.75, "RPBE": 3.13}, {"member": "0.63 nm, of Ta4C4", "r²SCAN": 3.42, "PBEsol": 3.62, "RPBE": 3.0}, {"member": "1.11 nm, of Ta7C7", "r²SCAN": 3.39, "PBEsol": 3.59, "RPBE": 2.98}, {"member": "1.74 nm, of Ta11C11", "r²SCAN": 3.39, "PBEsol": 3.6, "RPBE": 2.98}], "agreement": {"margin": 0.03, "all methods": {"on_each_member's_sign": {"agree": 4, "disagree": 0}, "on_each_pair's_order": {"agree": 3, "disagree": 0, "too_close_to_tell": 3}}, "PBEsol against r²SCAN": {"on_each_member's_sign": {"agree": 4, "disagree": 0}, "on_each_pair's_order": {"agree": 3, "disagree": 0, "too_close_to_tell": 3}, "mean_difference": 0.2, "mean_absolute_difference_as_percent_of_the_mean_size": 5.8, "mean_absolute_difference_in_changes_between_members_as_percent_of_their_mean_size": 11.1}, "RPBE against r²SCAN": {"on_each_member's_sign": {"agree": 4, "disagree": 0}, "on_each_pair's_order": {"agree": 3, "disagree": 0, "too_close_to_tell": 3}, "mean_difference": -0.418, "mean_absolute_difference_as_percent_of_the_mean_size": 12.1, "mean_absolute_difference_in_changes_between_members_as_percent_of_their_mean_size": 13.0}}}]}